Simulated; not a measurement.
{"property": "wetting of a surface by a metal: the energies of its first pseudomorphic layers", "metal": "Ag", "substrate": "Pt(110)", "series": ["Whole layers on Pt(110), by the metal", "Whole layers of Ag, by the substrate"], "slab": "The slab was cut from the bulk crystal, and its lowest 3 atoms are held. Its cell has 11 atoms.", "method": "Plane-wave PAW DFT, with a dipole correction, a 17×12 k-mesh shifted off Γ and 0.15 eV of Gaussian smearing, from which the energies are extrapolated to none. r²SCAN+rVV10 (cutoff 570 eV) chose the structures. PBEsol (420 eV), rev-vdW-DF2 (420 eV) and RPBE (420 eV) relaxed those again wherever they give a value, with no wider search. Each of these has its own lattice constant. In the DFT code each final energy had a search for lower electronic states with collinear spins, which doesn't try every magnetic order. There is no spin–orbit, zero-point or thermal term, and no vibrations were calculated. The free atom is in each method's lowest state, which needn't be the real atom's.", "search": "Each layer has one atom in the face's smallest cell. It was relaxed from each deep hollow of the best stack so far. The stacks of two and three were also built whole on the clean slab, with each layer in either of its two deepest places, and relaxed. Each method then relaxed the best again from a shifted start with no symmetry, while the other places may be saddles. The buried layer began as the first, with its atom and the substrate's top one swapped. The face's smallest cell allows nothing with a longer period, such as a slightly denser or looser layer, a dislocation, a ripple, or an alloy or antiferromagnetic order within a layer, any of which could lie lower. The clean face is unreconstructed too, which favours wetting where the real one reconstructs.", "definitions": "A layer's energy is the best stack's with it less the best without it, for each atom, over the unstrained bulk metal. If the first is negative, a whole layer is lower than large islands on this bare surface, so the metal wets it in equilibrium. If it's positive, this pseudomorphic layer alone doesn't wet.", "known_errors": "This method missed our own mark against measurements. In r²SCAN+rVV10 the first layer's sign gave the observed growth in 29 of 35 pairs, and wrongly said 'wets' in 1 and 'does not wet' in 5, while guessing that metals alone are wetted gets 29. Most of the latter misses are cobalt's. Real growth needn't be in equilibrium, and no nitride or carbide was among those pairs. On twelve of their own faces, metals' layers, which should be zero, were within 0.04 eV of it (about 1% of their cohesive energies). The smallest cell can hold a layer that isn't stable. ", "doubts": ["Some of these results are doubtful; see the notes after them."], "layers'_energies_over_the_bulk_metal_eV": {"layer 1": {"r²SCAN+rVV10": -0.64, "PBEsol": -0.61, "rev-vdW-DF2": -0.6, "RPBE": -0.55}, "layer 2": {"r²SCAN+rVV10": -0.05, "PBEsol": -0.03, "rev-vdW-DF2": -0.04, "RPBE": 0.01}, "layer 3": {"r²SCAN+rVV10": -0.05, "PBEsol": -0.04, "rev-vdW-DF2": -0.04, "RPBE": -0.02}}, "agreement_on_the_sign": {"layer 1": "all 4 methods agree", "layer 2": "too close to tell, as a value is within 0.04 eV of zero", "layer 3": "too close to tell, as a value is within 0.04 eV of zero"}, "first_layer's_change_of_the_surface_energy_J_per_m2": {"r²SCAN+rVV10": -0.94, "PBEsol": -0.89, "rev-vdW-DF2": -0.87, "RPBE": -0.78}, "first_layer's_binding_against_free_atoms_eV": {"r²SCAN+rVV10": 3.81, "PBEsol": 3.69, "rev-vdW-DF2": 3.37, "RPBE": 2.56}, "first_layer_buried_under_the_substrate's_top_layer_over_lying_on_it_eV": {"r²SCAN+rVV10": 0.72, "PBEsol": 0.76, "rev-vdW-DF2": 0.72, "RPBE": 0.71}, "free_atom's_unpaired_electrons": {"r²SCAN+rVV10": 1.0, "PBEsol": 1.0, "rev-vdW-DF2": 1.0, "RPBE": 1.0}, "bulk_metal_cohesive_energy_eV": {"r²SCAN+rVV10": 3.17, "PBEsol": 3.09, "rev-vdW-DF2": 2.77, "RPBE": 2.02}, "in_r²SCAN+rVV10": {"surface_cell_ang": [[2.776, 0.0], [0.0, 3.926]], "bulk_metal": "fcc, with a = 4.077 Å", "principal_strains_of_the_layers_percent": {"against its own fcc (110)": [-3.7, -3.7]}, "clean_slab": {"work_function_eV": 5.38}, "with 1 layer": {"neighbours_beneath_from_the_first_layer_up": ["4 Pt at 2.81 Å and 1 Pt at 2.84 Å, and straight above Pt at a depth of 2.84 Å"], "bader_charges_from_the_first_layer_up_e": [0.18], "Hirshfeld_moments_from_the_first_layer_up_muB": [0.0], "top_layer's_d_band_centre_within_-10_to_8_eV_of_the_Fermi_level_eV": -3.79, "work_function_eV": 4.41, "atoms_ang": ["Pt 0.000 0.000 2.000", "Pt 1.388 1.963 3.388", "Pt 0.000 0.000 4.776", "Pt 1.385 1.963 6.175", "Pt -0.004 0.000 7.547", "Pt 1.382 1.963 8.946", "Pt -0.008 0.000 10.317", "Pt 1.379 1.963 11.714", "Pt -0.010 0.000 13.104", "Pt 1.378 1.963 14.515", "Pt -0.010 0.000 15.903", "Ag 1.377 1.963 17.353"]}, "with 2 layers": {"neighbours_beneath_from_the_first_layer_up": ["4 Pt at 2.84 Å and 1 Pt at 2.88 Å, and straight above Pt at a depth of 2.88 Å", "4 Ag at 2.79 Å and 1 Pt at 2.92 Å, and straight above Pt at a depth of 2.92 Å"], "bader_charges_from_the_first_layer_up_e": [0.14, 0.05], "Hirshfeld_moments_from_the_first_layer_up_muB": [0.0, 0.0], "top_layer's_d_band_centre_within_-10_to_8_eV_of_the_Fermi_level_eV": -4.2, "work_function_eV": 4.28, "atoms_ang": ["Pt 0.000 0.000 2.000", "Pt 1.388 1.963 3.388", "Pt 0.000 0.000 4.776", "Pt 1.390 1.963 6.174", "Pt 0.004 0.000 7.553", "Pt 1.393 1.963 8.943", "Pt 0.007 0.000 10.326", "Pt 1.396 1.963 11.715", "Pt 0.009 0.000 13.107", "Pt 1.397 1.963 14.514", "Pt 0.010 0.000 15.885", "Ag 1.399 1.962 17.390", "Ag 2.788 3.925 18.800"]}, "with 3 layers": {"neighbours_beneath_from_the_first_layer_up": ["4 Pt at 2.82 Å and 1 Pt at 2.85 Å, and straight above Pt at a depth of 2.85 Å", "4 Ag at 2.83 Å and 1 Pt at 2.97 Å, and straight above Pt at a depth of 2.97 Å", "4 Ag at 2.81 Å and 1 Ag at 2.94 Å, and straight above Ag at a depth of 2.94 Å"], "bader_charges_from_the_first_layer_up_e": [0.16, 0.05, 0.0], "Hirshfeld_moments_from_the_first_layer_up_muB": [0.0, 0.0, 0.0], "top_layer's_d_band_centre_within_-10_to_8_eV_of_the_Fermi_level_eV": -4.33, "work_function_eV": 4.18, "atoms_ang": ["Pt 0.000 0.000 2.000", "Pt 1.388 1.963 3.388", "Pt 0.000 0.000 4.776", "Pt 1.389 1.963 6.177", "Pt 0.003 0.000 7.549", "Pt 1.393 1.963 8.949", "Pt 0.006 0.000 10.323", "Pt 1.395 1.963 11.719", "Pt 0.008 0.000 13.115", "Pt 1.397 1.963 14.519", "Pt 0.009 0.000 15.897", "Ag 1.397 1.963 17.374", "Ag 2.785 3.926 18.864", "Ag 4.173 5.889 20.316"]}, "with the buried layer": {"top_atoms_ang": ["Pt 0.004 0.000 13.112", "Pt 1.392 1.963 14.475", "Ag 0.004 0.000 15.974", "Pt 1.392 1.963 17.203"]}}, "notes_on_the_results": {"doubts": ["The program questioned the state or energy of the stack of 3 in r²SCAN+rVV10 (unconfirmed_state).", "The clean slab is magnetic in r²SCAN+rVV10, which may be an artefact, and the energies there include whatever of that magnetism the metal quenches."]}, "run_times": ["r²SCAN+rVV10 relaxation of a bulk metal in the DFT code, 2 runs (1 atoms): 9 to 10 s each on 8 vCPUs (AMD EPYC).", "r²SCAN+rVV10 relaxation of a clean slab (11 atoms): 303 s on 16 vCPUs (AMD EPYC).", "r²SCAN+rVV10 relaxation of whole layers, with the search for lower states, in the DFT code, 16 runs (12 to 14 atoms): 987 to 4,703 s each on 8 vCPUs (AMD EPYC, AMD EPYC 9755, Intel Xeon).", "r²SCAN+rVV10 relaxation of whole layers from a shifted start, with no symmetry, in the DFT code, 4 runs (12 to 14 atoms): 229 to 457 s each on 8 vCPUs (AMD EPYC, Intel Xeon).", "PBEsol relaxation of a bulk metal in the DFT code, 2 runs (1 atoms): 7 to 8 s each on 8 vCPUs (AMD EPYC).", "PBEsol relaxation of a clean slab (11 atoms): 15 s on 16 vCPUs (AMD EPYC).", "PBEsol relaxation of whole layers, with the search for lower states, in the DFT code, 4 runs (12 to 14 atoms): 193 to 250 s each on 8 vCPUs (AMD EPYC).", "PBEsol relaxation of whole layers from a shifted start, with no symmetry, in the DFT code, 4 runs (12 to 14 atoms): 48 to 122 s each on 8 vCPUs (AMD EPYC).", "rev-vdW-DF2 relaxation of a bulk metal in the DFT code, 2 runs (1 atoms): 6 to 9 s each on 8 vCPUs (AMD EPYC).", "rev-vdW-DF2 relaxation of a clean slab (11 atoms): 21 s on 16 vCPUs (AMD EPYC).", "rev-vdW-DF2 relaxation of whole layers, with the search for lower states, in the DFT code, 4 runs (12 to 14 atoms): 184 to 257 s each on 8 vCPUs (AMD EPYC).", "rev-vdW-DF2 relaxation of whole layers from a shifted start, with no symmetry, in the DFT code, 4 runs (12 to 14 atoms): 82 to 99 s each on 8 vCPUs (AMD EPYC).", "RPBE relaxation of a bulk metal in the DFT code, 2 runs (1 atoms): 8 s each on 8 vCPUs (AMD EPYC).", "RPBE relaxation of a clean slab (11 atoms): 15 s on 16 vCPUs (AMD EPYC).", "RPBE relaxation of whole layers, with the search for lower states, in the DFT code, 4 runs (12 to 14 atoms): 196 to 349 s each on 8 vCPUs (AMD EPYC).", "RPBE relaxation of whole layers from a shifted start, with no symmetry, in the DFT code, 4 runs (12 to 14 atoms): 97 to 109 s each on 8 vCPUs (AMD EPYC).", "r²SCAN+rVV10 single point of a clean slab, with the search for lower states, in the DFT code (11 atoms): 325 s on 16 vCPUs (AMD EPYC).", "r²SCAN+rVV10 states of a free atom in the DFT code (1 atoms): 38 s on 8 vCPUs (AMD EPYC).", "PBEsol single point of a clean slab, with the search for lower states, in the DFT code (11 atoms): 51 s on 16 vCPUs (AMD EPYC).", "PBEsol states of a free atom in the DFT code (1 atoms): 9 s on 8 vCPUs (AMD EPYC).", "rev-vdW-DF2 single point of a clean slab, with the search for lower states, in the DFT code (11 atoms): 60 s on 16 vCPUs (AMD EPYC).", "rev-vdW-DF2 states of a free atom in the DFT code (1 atoms): 23 s on 8 vCPUs (AMD EPYC).", "RPBE single point of a clean slab, with the search for lower states, in the DFT code (11 atoms): 60 s on 16 vCPUs (AMD EPYC).", "RPBE states of a free atom in the DFT code (1 atoms): 10 s on 8 vCPUs (AMD EPYC)."]}